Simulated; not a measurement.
{"series": "Selective deposition: Ru(EtCp)₂ [bis(ethylcyclopentadienyl)ruthenium] on a layer of MeSH [methanethiol] on each surface", "what_changes": "the surface", "about": "These values are gathered from the members' own records, and the series may have further members that aren't given here. A pair of members is compared in the methods that have both. The methods disagree on it if two put it in opposite orders, each by more than any stated margin, and it's otherwise too close to tell if one is within that margin. Signs are counted likewise. A percentage is null where the mean size is within the margin. Agreement between methods doesn't show that they're right.", "quantities": [{"quantity": "the whole precursor's adsorption energy on the full layer, in eV", "methods_and_checks": ["Plane-wave PAW DFT on slabs in the DFT code. Learned potentials proposed the structures, r²SCAN+rVV10 converged them, and any other method is a single point on those. Energies have no zero-point terms. Each member has the fastest of its searched reactions, by transition-state theory at 250 °C and 10 Pa, so the sort can change along the series. A product can fall back until its by-product leaves, or until a further step uses it up, which is assumed to take a second. An H atom that splits off an arriving molecule on a metal is assumed not to return. The layer is one packing in a small periodic cell, on an ideal slab, and a missing molecule repeats in every cell. A real layer has a range of gaps, and boundaries and dirt, and can spread aside to make room. A co-reactant can also change it, as by hydrolysing a silane's remaining ligands. So these numbers don't say whether a real film grows. No barrier in a layer has been checked against a measurement. Forty cases on layers were searched again, from another seed and with twice the effort. In r²SCAN+rVV10, 76 bound states moved by 0.06 eV on average (5% of the binding), and three were lower by 0.2 to 0.9 eV. 126 reactions' tops moved by 0.15 eV (13% of their mean distance from the gas's level): 12 were lower by 0.2 to 1.3 eV, and 14 higher by 0.2 to 1.0. So the fastest rate at 250 °C moved over a hundredfold on 17 of 75 faces. Both searches share their potentials and their rules for sites, and can miss the same path. These are calculated steps on ideal slabs, and no forecast of whether or where a film grows, even where the methods agree. A rule that we built on such steps called 22 of 50 published cases of selective deposition rightly (44%), where always saying “no selectivity” gets 25."], "members": [{"member": "bare Cu(111)", "r²SCAN+rVV10": -0.75, "rev-vdW-DF2": -0.7, "optB88-vdW": -0.97}]}, {"quantity": "the energy of the fastest reaction's top on the full layer, from the reactants, in eV", "methods_and_checks": ["Plane-wave PAW DFT on slabs in the DFT code. Learned potentials proposed the structures, r²SCAN+rVV10 converged them, and any other method is a single point on those. Energies have no zero-point terms. Each member has the fastest of its searched reactions, by transition-state theory at 250 °C and 10 Pa, so the sort can change along the series. A product can fall back until its by-product leaves, or until a further step uses it up, which is assumed to take a second. An H atom that splits off an arriving molecule on a metal is assumed not to return. The layer is one packing in a small periodic cell, on an ideal slab, and a missing molecule repeats in every cell. A real layer has a range of gaps, and boundaries and dirt, and can spread aside to make room. A co-reactant can also change it, as by hydrolysing a silane's remaining ligands. So these numbers don't say whether a real film grows. No barrier in a layer has been checked against a measurement. Forty cases on layers were searched again, from another seed and with twice the effort. In r²SCAN+rVV10, 76 bound states moved by 0.06 eV on average (5% of the binding), and three were lower by 0.2 to 0.9 eV. 126 reactions' tops moved by 0.15 eV (13% of their mean distance from the gas's level): 12 were lower by 0.2 to 1.3 eV, and 14 higher by 0.2 to 1.0. So the fastest rate at 250 °C moved over a hundredfold on 17 of 75 faces. Both searches share their potentials and their rules for sites, and can miss the same path. These are calculated steps on ideal slabs, and no forecast of whether or where a film grows, even where the methods agree. A rule that we built on such steps called 22 of 50 published cases of selective deposition rightly (44%), where always saying “no selectivity” gets 25."], "members": [{"member": "bare Cu(111)", "note": "Ru(EtCp)₂ → C₁₄H₁₇Ru* + H*, by C–H scission.", "r²SCAN+rVV10": 1.55, "rev-vdW-DF2": 1.53, "optB88-vdW": 1.22}]}, {"quantity": "the whole precursor's adsorption energy on the layer with one molecule missing, in eV", "methods_and_checks": ["Plane-wave PAW DFT on slabs in the DFT code. Learned potentials proposed the structures, r²SCAN+rVV10 converged them, and any other method is a single point on those. Energies have no zero-point terms. Each member has the fastest of its searched reactions, by transition-state theory at 250 °C and 10 Pa, so the sort can change along the series. A product can fall back until its by-product leaves, or until a further step uses it up, which is assumed to take a second. An H atom that splits off an arriving molecule on a metal is assumed not to return. The layer is one packing in a small periodic cell, on an ideal slab, and a missing molecule repeats in every cell. A real layer has a range of gaps, and boundaries and dirt, and can spread aside to make room. A co-reactant can also change it, as by hydrolysing a silane's remaining ligands. So these numbers don't say whether a real film grows. No barrier in a layer has been checked against a measurement. Forty cases on layers were searched again, from another seed and with twice the effort. In r²SCAN+rVV10, 76 bound states moved by 0.06 eV on average (5% of the binding), and three were lower by 0.2 to 0.9 eV. 126 reactions' tops moved by 0.15 eV (13% of their mean distance from the gas's level): 12 were lower by 0.2 to 1.3 eV, and 14 higher by 0.2 to 1.0. So the fastest rate at 250 °C moved over a hundredfold on 17 of 75 faces. Both searches share their potentials and their rules for sites, and can miss the same path. These are calculated steps on ideal slabs, and no forecast of whether or where a film grows, even where the methods agree. A rule that we built on such steps called 22 of 50 published cases of selective deposition rightly (44%), where always saying “no selectivity” gets 25."], "members": [{"member": "bare Cu(111)", "r²SCAN+rVV10": -0.91, "rev-vdW-DF2": -0.73, "optB88-vdW": -0.99}]}, {"quantity": "the energy of the fastest reaction's top on the layer with one molecule missing, from the reactants, in eV", "methods_and_checks": ["Plane-wave PAW DFT on slabs in the DFT code. Learned potentials proposed the structures, r²SCAN+rVV10 converged them, and any other method is a single point on those. Energies have no zero-point terms. Each member has the fastest of its searched reactions, by transition-state theory at 250 °C and 10 Pa, so the sort can change along the series. A product can fall back until its by-product leaves, or until a further step uses it up, which is assumed to take a second. An H atom that splits off an arriving molecule on a metal is assumed not to return. The layer is one packing in a small periodic cell, on an ideal slab, and a missing molecule repeats in every cell. A real layer has a range of gaps, and boundaries and dirt, and can spread aside to make room. A co-reactant can also change it, as by hydrolysing a silane's remaining ligands. So these numbers don't say whether a real film grows. No barrier in a layer has been checked against a measurement. Forty cases on layers were searched again, from another seed and with twice the effort. In r²SCAN+rVV10, 76 bound states moved by 0.06 eV on average (5% of the binding), and three were lower by 0.2 to 0.9 eV. 126 reactions' tops moved by 0.15 eV (13% of their mean distance from the gas's level): 12 were lower by 0.2 to 1.3 eV, and 14 higher by 0.2 to 1.0. So the fastest rate at 250 °C moved over a hundredfold on 17 of 75 faces. Both searches share their potentials and their rules for sites, and can miss the same path. These are calculated steps on ideal slabs, and no forecast of whether or where a film grows, even where the methods agree. A rule that we built on such steps called 22 of 50 published cases of selective deposition rightly (44%), where always saying “no selectivity” gets 25."], "members": [{"member": "bare Cu(111)", "note": "Ru(EtCp)₂ → C₁₄H₁₇Ru* + H*, by C–H scission. Somewhere on its path inhibitors have moved across the face, with no barrier calculated for that.", "r²SCAN+rVV10": 0.87, "rev-vdW-DF2": 1.26, "optB88-vdW": 1.14}]}]}